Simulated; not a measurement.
{"formula": "Sr(NH3)2I2", "space_group": "C2/m", "property": "orbital make-up of the electronic states", "method": {"name": "r²SCAN+rVV10, with Löwdin's projections of the states", "program": "our DFT code", "known_error": "In our tests on 61 crystals, our DFT code and VASP agreed within 0.05 eV on a centre and 1 point on a share nine times in ten, but another choice of orbitals often changes a share by 10 to 60% of itself, and typically moves a centre by 0.1 eV, or by 0.3 for an early metal's d and 0.7 for a metal's p."}, "notes": ["Our DFT code projects the states on free atoms' orbitals, made orthogonal by Löwdin's method, and our own script averages over energy, so counts and shares are approximate.", "A shell's centre is the mean energy of the middle 80% of its filled states, over all its element's atoms, and its marks are the means around their 10% and 90% points. Its count includes its share of the bonds, so a formally empty shell has one too.", "What a shell has below the lowest energy that is counted, as in the 2s bands of N, O and F, is left out, so its count can be short.", "Energies are from the valence-band top, and states are counted down to −12 eV. A shell may have gaps between its marks, so its centre is a mean and needn't be a level. Weight in a distant band can pull a mark far out, and the centre too.", "The shares of the highest filled and the lowest empty state are means over any states that are degenerate with them. Those within 0.3 eV can differ, since a flatter band nearby can outweigh that state.", "The empty d shell of Sr is projected on for the shares, and not for the counts.", "The d shell of Sr is wide enough to take in part of the neighbours' states, so its weight in the filled states can be too high.", "These states are calculated without spin–orbit coupling, which would split I 5p.", "The remaining notes are on the crystal's structure and ground state.", "The gap in r²SCAN+rVV10 is typically 20 to 30% too narrow, by our tests.", "With spin–orbit coupling a gap in r²SCAN+rVV10 is usually too narrow, so it needn't be nearer the real one than the gap without."], "caution": "Some of these results are doubtful; see the notes after them.", "values": {"filled_shells": {"N 2p": {"electrons_per_atom": 4.4, "centre_eV": -4.66, "lower_mark_eV": -6.3, "upper_mark_eV": -1.6}, "H 1s": {"electrons_per_atom": 0.5, "centre_eV": -6.27, "lower_mark_eV": -6.4, "upper_mark_eV": -5.5}, "I 5p": {"electrons_per_atom": 5.7, "centre_eV": -0.73, "lower_mark_eV": -1.3, "upper_mark_eV": -0.2}}, "shares_within_0.3_eV_of_the_valence_band_top_percent": {"I 5p": 94, "Sr 4d": 3, "N 2p": 3, "the rest": 1}, "shares_within_0.3_eV_of_the_conduction_band_bottom_percent": {"H 1s": 25, "Sr 4d": 3, "I 5p": 3, "N 2p": 1, "the rest": 69}, "shares_of_the_highest_filled_state_percent": {"I 5p": 94, "N 2p": 5, "the rest": 1}, "shares_of_the_lowest_empty_state_percent": {"H 1s": 24, "Sr 4d": 1, "I 5p": 1, "the rest": 74}}, "structure": {"cell": {"a": 14.321, "b": 4.794, "c": 6.371, "beta": 99.62}, "sites": [["Sr", "2a", 0, 0, 0], ["N", "4i", 0.1324, 0, 0.3408], ["H", "4i", 0.1973, 0, 0.295], ["H", "8j", 0.1312, 0.1685, 0.4378], ["I", "4i", 0.3813, 0, 0.188]], "relaxed_in": "r²SCAN+rVV10", "starting_structure": "a guess, made by putting other elements into another crystal's structure, and relaxing or resizing it with learned potentials"}, "ground_state": {"method": "r²SCAN+rVV10", "program": "our DFT code", "energy_above_hull_meV_per_atom": 0, "magnetic_order": "none"}, "notes_on_the_results": {"notes": ["The rest of the states lies in shells that aren't named, such as most elements' outer s, or in no orbital, as between the atoms. At the conduction-band bottom it is so large that the named shells are a poor description. Most metals' empty p shells aren't projected on, so their neighbours' counts and shares take in part of that weight."]}, "run_times": {"this_property": ["Our DFT code, r²SCAN+rVV10 single point with density of states, 2 runs (11 atoms, 144 k-points, 1,296-point k-mesh for the density of states): 15 to 35 s each on 16 vCPUs.", "Of these, the runs added for the analysis of the shells (methods run: r²SCAN+rVV10) used 9.3 vCPU-minutes.", "Of these, the runs added for the analysis of the band edges (methods run: r²SCAN+rVV10) used 4.0 vCPU-minutes.", "A calculation may also rest on runs that weren't added for it."]}}